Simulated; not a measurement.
{"series": "Adsorption of WCl5 on β-Ga₂O₃(010)", "what_changes": "how the surface is ended", "about": "These values are gathered from the members' own records, and the series may have further members that aren't given here. A pair of members is compared in the methods that have both. The methods disagree on it if two put it in opposite orders, each by more than any stated margin, and it's otherwise too close to tell if one is within that margin. Signs are counted likewise. A percentage is null where the mean size is within the margin. Agreement between methods doesn't show that they're right.", "quantities": [{"quantity": "adsorption energy, in eV", "methods_and_checks": ["Plane-wave PAW DFT, with one adsorbate in a periodic slab's cell. A learned potential proposed the poses, r²SCAN+rVV10 relaxed the best, and the other functionals took its lowest structure, which they relaxed again on metals and left as it was elsewhere, so another form may be lower in them. Each value is for the lowest structure found in which the adsorbate stays whole, counted from the clean slab and the free adsorbate, and is negative for binding. A member that reacted in every start, or in effect in its lowest structure, is missing. Reactions weren't searched for and no barrier was calculated, so a member with no remark on a lower product may be only metastable too. Members can also differ in their cell, as each one's coverage shows, and unlike surfaces in their slab's thickness and in how fully they're ended."], "members": [{"member": "bare β-Ga₂O₃(010)", "note": "0.7 per nm²; W bonded to the surface's O at 1.82 Å, with 1 Ga–O bond of the slab opened; counted from a metastable form of the clean slab; the search also met a lower product of a reaction, at -5.15 eV in r²SCAN+rVV10; its class is unchecked against measurements", "r²SCAN+rVV10": -3.93, "rev-vdW-DF2": -3.34, "RPBE-D3": -3.17, "HSE06-D3": -4.02, "ωB97M-V": -4.06}, {"member": "fluorinated β-Ga₂O₃(010), with 2.9 terminal F and 8.7 bridging F per nm²", "note": "0.7 per nm²; W bonded to the surface's O at 1.78 Å, with 2 Ga–O bonds of the slab opened; counted from a metastable form of the clean slab; the search also met a lower product of a reaction, at -2.58 eV in r²SCAN+rVV10; its class is unchecked against measurements", "r²SCAN+rVV10": -2.3, "rev-vdW-DF2": -1.84, "RPBE-D3": -1.55, "HSE06-D3": -2.27, "ωB97M-V": -2.35}, {"member": "hydroxylated β-Ga₂O₃(010), with 5.8 terminal OH and 5.8 bridging OH per nm²", "note": "0.7 per nm²; W bonded to the surface's O at 1.76 Å, hydrogen-bonded, with 2 Ga–O and 1 O–H bonds of the slab opened; counted from a metastable form of the clean slab; its class is unchecked against measurements", "r²SCAN+rVV10": -2.64, "rev-vdW-DF2": -2.16, "RPBE-D3": -2.08, "HSE06-D3": -2.74, "ωB97M-V": -2.72}], "agreement": {"margin": 0.05, "all methods": {"on_each_member's_sign": {"agree": 3, "disagree": 0}, "on_each_pair's_order": {"agree": 3, "disagree": 0}}, "rev-vdW-DF2 against r²SCAN+rVV10": {"on_each_member's_sign": {"agree": 3, "disagree": 0}, "on_each_pair's_order": {"agree": 3, "disagree": 0}, "mean_difference": 0.51, "mean_absolute_difference_as_percent_of_the_mean_size": 17.2, "mean_absolute_difference_in_changes_between_members_as_percent_of_their_mean_size": 8.0}, "RPBE-D3 against r²SCAN+rVV10": {"on_each_member's_sign": {"agree": 3, "disagree": 0}, "on_each_pair's_order": {"agree": 3, "disagree": 0}, "mean_difference": 0.69, "mean_absolute_difference_as_percent_of_the_mean_size": 23.3, "mean_absolute_difference_in_changes_between_members_as_percent_of_their_mean_size": 12.3}, "HSE06-D3 against r²SCAN+rVV10": {"on_each_member's_sign": {"agree": 3, "disagree": 0}, "on_each_pair's_order": {"agree": 3, "disagree": 0}, "mean_difference": -0.0533, "mean_absolute_difference_as_percent_of_the_mean_size": 2.5, "mean_absolute_difference_in_changes_between_members_as_percent_of_their_mean_size": 8.0}, "ωB97M-V against r²SCAN+rVV10": {"on_each_member's_sign": {"agree": 3, "disagree": 0}, "on_each_pair's_order": {"agree": 3, "disagree": 0}, "mean_difference": -0.0867, "mean_absolute_difference_as_percent_of_the_mean_size": 2.9, "mean_absolute_difference_in_changes_between_members_as_percent_of_their_mean_size": 4.9}}}]}